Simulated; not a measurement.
{"material": "amorphous Si₉₅Mg₅ oxynitride with 15% N", "family": "silicate, aluminate and oxynitride glasses", "design": {"Al": 0, "Mg": 5, "Sr": 0, "La": 0, "Y": 0, "Sc": 0, "Ta": 0, "Ti": 0, "nitrogen": 15}, "nominal_atomic_percent": {"Si": 33.76, "Mg": 1.78, "O": 54.79, "N": 9.67}, "method": "One small cell of this glass, which a learned potential quenched from the melt. r²SCAN in the DFT code relaxed the atoms without spin, in a cell whose volume the potential had set, and HSE06 was run on the result. A gap lies between a cell's highest filled and lowest empty levels at Γ, so tail and defect states count. The formation energy is from the elements' crystals and O₂ and N₂ molecules, with no correction. The quench is many orders of magnitude faster than any real melt's, and the glass has no hydrogen or pores, so a deposited film may be denser or lighter. This composition may crystallise, unmix or lose nitrogen when it is really melted.", "check_against_measurements": "None of these values has been checked against measurements.", "atoms_in_the_cell": {"Mg": 1, "N": 8, "O": 45, "Si": 28}, "shows_crystalline_order": false, "formation_energy_ev_per_atom": -2.531, "r2scan_gap_ev": 2.666, "hse06_gap_ev": 3.581, "relaxation": {"converged": true, "steps": 8, "energy_change_ev": -0.146, "largest_force_left_ev_per_angstrom": 0.049}, "structure_from_the_learned_potential": {"cubic_cell_side_angstrom": 10.442, "positions_angstrom": {"Mg": [[5.349, 4.536, 6.003]], "N": [[3.73, 2.54, 2.2], [5.57, 10.157, 8.369], [5.663, 7.275, 8.673], [9.725, 4.621, 5.131], [10.202, 7.802, 8.493], [6.072, 0.208, 2.864], [2.64, 1.132, 0.481], [5.631, 1.238, 0.306]], "O": [[8.241, 4.926, 2.719], [6.95, 8.856, 10.262], [3.995, 8.677, 6.921], [5.625, 4.771, 8.867], [3.625, 0.992, 6.804], [3.956, 3.279, 10.128], [2.839, 10.099, 8.779], [4.307, 3.143, 4.859], [9.379, 8.359, 0.66], [9.641, 9.013, 6.033], [9.301, 0.987, 7.131], [10.052, 2.493, 9.246], [3.556, 3.972, 7.552], [9.163, 4.536, 7.849], [6.811, 5.263, 0.576], [1.431, 3.077, 4.523], [1.268, 4.663, 8.773], [8.105, 0.234, 1.252], [9.877, 10.363, 9.48], [5.647, 1.085, 5.355], [4.731, 6.277, 6.141], [7.748, 8.815, 7.714], [6.238, 8.972, 4.63], [1.031, 1.525, 2.616], [7.714, 1.354, 9.139], [5.617, 4.44, 2.904], [2.409, 6.682, 1.617], [7.195, 4.408, 6.007], [3.107, 6.499, 8.174], [7.305, 8.271, 2.278], [0.318, 0.643, 4.977], [3.04, 4.889, 3.313], [8.629, 6.681, 6.472], [2.927, 0.939, 4.403], [1.751, 5.224, 6.178], [8.152, 0.466, 4.84], [1.248, 9.075, 0.136], [7.216, 2.715, 1.826], [0.425, 5.592, 2.855], [1.582, 3.863, 1.371], [5.469, 2.309, 8.189], [3.673, 8.949, 0.585], [4.599, 6.401, 0.485], [4.681, 7.953, 2.643], [0.612, 3.033, 6.92]], "Si": [[9.249, 1.163, 8.731], [6.785, 1.133, 1.596], [7.997, 9.049, 1.021], [2.056, 2.291, 1.637], [5.97, 8.859, 3.013], [4.425, 7.166, 7.397], [6.921, 4.327, 1.926], [6.135, 1.131, 9.099], [3.999, 10.096, 7.68], [1.405, 1.48, 4.189], [9.552, 5.091, 3.558], [6.617, 0.135, 4.518], [4.102, 1.533, 5.361], [2.388, 5.158, 7.686], [2.557, 9.949, 10.355], [9.132, 8.026, 7.265], [3.793, 7.514, 1.328], [4.151, 1.959, 0.642], [4.185, 3.745, 3.277], [0.033, 3.711, 8.293], [4.615, 3.55, 8.709], [5.77, 6.009, 9.903], [9.454, 0.136, 5.774], [10.298, 8.805, 9.786], [8.552, 5.071, 6.418], [1.906, 5.255, 2.206], [0.803, 4.009, 5.659], [6.495, 8.749, 8.712]]}}, "structure_relaxed_by_dft": {"cubic_cell_side_angstrom": 10.442, "positions_angstrom": {"Mg": [[5.362, 4.538, 6.007]], "N": [[3.734, 2.535, 2.213], [5.587, 10.184, 8.351], [5.677, 7.299, 8.685], [9.731, 4.644, 5.133], [10.166, 7.75, 8.504], [6.09, 0.224, 2.864], [2.647, 1.112, 0.514], [5.655, 1.254, 0.299]], "O": [[8.24, 4.957, 2.74], [6.98, 8.923, 10.226], [4.03, 8.672, 6.923], [5.573, 4.817, 8.878], [3.612, 0.983, 6.786], [3.951, 3.267, 10.158], [2.863, 10.109, 8.782], [4.315, 3.141, 4.86], [9.383, 8.346, 0.684], [9.672, 8.982, 6.028], [9.32, 0.976, 7.126], [10.08, 2.462, 9.239], [3.524, 3.983, 7.585], [9.166, 4.529, 7.836], [6.817, 5.266, 0.578], [1.438, 3.082, 4.524], [1.247, 4.659, 8.78], [8.124, 0.249, 1.264], [9.818, 10.315, 9.477], [5.646, 1.059, 5.358], [4.747, 6.259, 6.172], [7.748, 8.818, 7.663], [6.232, 8.967, 4.606], [1.021, 1.519, 2.616], [7.718, 1.391, 9.108], [5.627, 4.444, 2.912], [2.384, 6.688, 1.607], [7.199, 4.362, 6.013], [3.097, 6.527, 8.198], [7.258, 8.289, 2.228], [0.318, 0.646, 4.982], [3.059, 4.898, 3.296], [8.589, 6.669, 6.455], [2.925, 0.947, 4.382], [1.739, 5.242, 6.203], [8.158, 0.437, 4.856], [1.238, 9.068, 0.11], [7.228, 2.734, 1.834], [0.426, 5.552, 2.838], [1.594, 3.849, 1.367], [5.458, 2.352, 8.207], [3.665, 8.941, 0.567], [4.608, 6.409, 0.524], [4.636, 7.984, 2.66], [0.6, 3.031, 6.908]], "Si": [[9.259, 1.133, 8.727], [6.804, 1.142, 1.594], [8.012, 9.068, 1.006], [2.065, 2.276, 1.65], [5.948, 8.873, 2.993], [4.43, 7.158, 7.413], [6.931, 4.345, 1.924], [6.149, 1.159, 9.076], [4.018, 10.1, 7.673], [1.396, 1.476, 4.192], [9.566, 5.055, 3.561], [6.627, 0.12, 4.51], [4.105, 1.511, 5.342], [2.368, 5.189, 7.713], [2.544, 9.937, 10.346], [9.134, 7.999, 7.258], [3.778, 7.527, 1.335], [4.164, 1.939, 0.661], [4.198, 3.746, 3.277], [0.027, 3.694, 8.287], [4.585, 3.579, 8.738], [5.766, 6.041, 9.912], [9.461, 0.103, 5.784], [10.279, 8.758, 9.781], [8.529, 5.066, 6.43], [1.915, 5.248, 2.191], [0.814, 4.023, 5.667], [6.522, 8.772, 8.688]]}}, "run_times": ["a learned potential's quench at 7 K/ps in LAMMPS, 4 melts to a run, 4 runs (397 to 402 atoms): 2,982 to 3,090 s each on 4 vCPUs (AMD EPYC).", "a learned potential's quench of 6 small cells in LAMMPS (82 atoms): 160 s on 4 vCPUs (AMD EPYC).", "r²SCAN relaxation, 6 runs (81 to 82 atoms): 17 to 96 s each on 16 vCPUs (AMD EPYC, Intel Xeon).", "r²SCAN single point, 6 runs (81 to 82 atoms): 6 to 12 s each on 16 vCPUs (AMD EPYC, Intel Xeon).", "HSE06 single point, 6 runs (81 to 82 atoms): 15 to 27 s each on 16 vCPUs (AMD EPYC, Intel Xeon)."]}